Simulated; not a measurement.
{"property": "local vibrational modes of a defect", "host": "β-Si₃N₄", "formula": "Si3N4", "defect": "Mg on a site of Si paired with Si on a site of N", "symbol": "Mg_Si–Si_N", "charge": "-2", "space_group_of_the_host": "P6_3/m", "series": ["Local modes of Mg on a site of Si paired with another defect, in β-Si₃N₄", "Local modes of Mg_Si–Si_N in β-Si₃N₄, by charge", "Local modes of Mg_Si–Si_N(-2) across hosts"], "method": "Every value is calculated by DFT, and not measured, in the plane-wave PAW program VASP 6.6.1, and is in the meta-GGA r²SCAN unless it's under another method's name. The cell has 84 sites, on the lattice of r²SCAN in our DFT code, with one mean-value k-point, a cutoff of 500 eV and the PAW files Mg, N_GW_new and Si. Its charge has a uniform background, and its forces no correction for that. Each run began with a rough one in PBEsol, from neutral atoms, whose mismatch in charge can set off a BRMIX warning there. The form and spin that it starts from were the lowest at this charge in HSE06, in a search of many sites, shapes and spins in our DFT code, on an earlier build, in which this charge is stable for some Fermi levels. That leaves out states whose carrier spreads into the host's bands. Such a search misses a lower form in about 4% of cases. r²SCAN relaxed that start, and moved the light atom (Mg#1) by ±0.02 Å along three axes. The other force constants began as the perfect supercell's in r²SCAN, with guessed springs for new bonds. Those that a local mode needs were then calculated, by further moves along it, until at least 95% of it lay along calculated moves. That analysis is by our own code. To compare methods, the screened hybrid HSE06 and the GGAs PBEsol and RPBE were each set to relax the defect in that cell, and to move it there along the highest of those modes, up to three (only the highest of a degenerate set), allowing for a small change in their shape. All keep that one lattice. Each method's own would change its values. There is no dispersion term, spin–orbit coupling, temperature or zero-point expansion of the lattice.", "lab_check": "For modes of heavier atoms, r²SCAN passed a check against 45 measured lines in semiconductors, with none in an oxide. It found no mode for one. Its harmonic values of the rest were 2.0% off on average and 9% at worst, and its changes between defects in one host were 8% off, with the right sign in 269 of the 270 that were over 3%. HSE06 was about 2% off, and PBEsol and RPBE 3 to 4% too low. Over both H and heavier atoms, 45 isotope shifts were 4.6% off. Most of the measured lines were read in abstracts, reviews and tables, and no mode in a gap of the host's bands was among them.", "known_error": "In 95 defects in oxides, nitrides and other crystals with wide gaps, a cell of about twice this size changed local modes by 0.5% on average and 2.6% at most, but for one that relaxed otherwise. A 2×2×2 k-mesh changed those of about 120 defects by 0.2% on average and 3% at most. Harder PAW files at 950 eV changed 115 defects' modes by 0.5% on average and 7% at most. Moving every atom changed three defects' by at most 0.2%. A mode near a band's edge can count as local in one cell and not in another, and one can be missed if it's weakly localised, above all in a gap, or if it lies mostly on a displaced neighbour. Under 1,000 cm⁻¹ HSE06's values, which come from its forces, are now and then rough. ", "definitions": "A local mode here lies outside the perfect crystal's phonon bands (over 1% above their top, or in a gap and 2.5% clear of them), and has at least 30% of its kinetic energy on the light atoms and their neighbours. The defect's other atoms may have modes of their own, which are given apart, and only where they were calculated and lie over 2% above the bands. The point group is that of the atoms within about 3 Å of the defect, to 0.05 Å. Modes that it makes degenerate are given as one, at their mean, since the cell's shape and its k-points can split them, and can lower the point group too. Wavenumbers are harmonic unless they're called anharmonic, and are for each element's commonest isotope. Whether a mode shows in infrared absorption or Raman scattering isn't calculated. A light atom's force constants and own wavenumbers are with every other atom held, along its three principal axes, and aren't lines of a spectrum. Its quartiles are those of the wavenumbers among which its kinetic energy along that axis is shared once all atoms move. Inside the host's bands these are rough, since they rest mostly on the perfect crystal's force constants, and are no sharp lines. A small v is a vacancy.", "notes": ["It may have further local modes, whose calculation didn't settle."], "structure_in_r²SCAN": {"shape": "One Si lies between the sites, with 2 Si at 2.20 Å, 1 Mg at 2.46 Å and 4 N at 2.78 to 2.82 Å. One Mg lies 0.75 Å from a 4-fold site of Si, with 4 N at 1.88 to 2.28 Å and 1 Si at 2.46 Å. A 3-fold site of N is empty, 1.15 Å from the Si and 2.48 Å from the Mg. Those two atoms are 2.46 Å apart.", "point_group": "C1, but within 0.15 Å of Cs", "atoms_Å": {"Mg#1": "0.000 0.000 0.000", "N#2": "-1.883 -0.051 -0.041", "N#3": "0.893 0.080 -1.714", "N#4": "0.899 0.082 1.712", "N#5": "-0.239 -2.266 -0.006", "Si#6": "0.926 2.277 -0.006", "Si#7": "0.014 0.727 -2.951", "Si#8": "0.001 0.746 2.929", "Si#9": "2.450 -0.455 1.517", "Si#10": "-3.062 1.084 -0.006"}, "largest_force_left_eV/Å": 0.008}, "electrons_in_r²SCAN": {"net_spin_μB": 1, "moments_in_the_atoms'_spheres_μB": {"Si#6": 0.22}, "least_gap_within_one_spin_at_the_k_point_eV": 2.25, "energies_of_other_net_spins_above_it_unrelaxed_eV": {"3 μB": 3.67}}, "top_of_the_host's_phonon_bands_in_r²SCAN": "1121 cm⁻¹, from the force constants of a perfect cell of 168 sites. Those lack the long-range field of the longest longitudinal optical waves, which may lie higher, or in a gap. Without that field a gap among the optical bands can also close, and a mode in it then isn't listed.", "local_modes": [{"r²SCAN_wavenumber_cm⁻¹": 1213, "degeneracy": 1, "lies": "8% above the host's phonon bands", "motion": "It's mostly a motion of other atoms, with under a tenth of its kinetic energy on Mg#1.", "shares_of_its_kinetic_energy": {"N#2": 0.74, "Si#10": 0.1}, "moves_for_a_longest_of_1": {"Mg#1": "0.06 -0.01 0.00", "N#2": "-0.53 0.85 0.01", "N#3": "-0.05 0.04 -0.04", "N#4": "-0.08 0.06 0.06", "N#5": "0.07 -0.05 0.00", "Si#10": "0.18 -0.19 -0.01"}, "changes_of_bonds_with_those_moves": {"Mg#1–N#2": 0.57}, "isotopes_in_r²SCAN": [{"change": "¹⁵N in place of ¹⁴N at N#2", "wavenumber_cm⁻¹": 1182, "shift_cm⁻¹": -31.1}], "by_method_cm⁻¹": {"r²SCAN": 1213, "HSE06": 1218, "PBEsol": 1196, "RPBE": 1204, "r²SCAN with harder PAW files at 950 eV": 1213}, "methods'_range_as_%_of_their_mean": 1.9}, {"r²SCAN_wavenumber_cm⁻¹": 1198, "degeneracy": 1, "lies": "7% above the host's phonon bands", "motion": "It's mostly a motion of other atoms, with under a tenth of its kinetic energy on Mg#1.", "shares_of_its_kinetic_energy": {"N#4": 0.45, "N#3": 0.27, "Si#8": 0.05, "Si#9": 0.05, "Si#7": 0.03}, "moves_for_a_longest_of_1": {"N#2": "-0.12 0.16 -0.01", "N#3": "0.60 -0.30 0.37", "N#4": "0.79 -0.40 -0.47", "N#5": "0.08 -0.01 0.00", "Si#7": "-0.10 0.08 -0.14", "Si#8": "-0.14 0.09 0.17", "Si#9": "-0.21 0.07 0.06", "Si#10": "0.04 -0.05 0.00"}, "changes_of_bonds_with_those_moves": {"Mg#1–N#2": 0.12}, "by_method_cm⁻¹": {"r²SCAN": 1198, "HSE06": 1203, "PBEsol": 1175, "RPBE": 1185, "r²SCAN with harder PAW files at 950 eV": 1203}, "methods'_range_as_%_of_their_mean": 2.3}, {"r²SCAN_wavenumber_cm⁻¹": 1180, "degeneracy": 1, "lies": "5% above the host's phonon bands, but so near them that the longest longitudinal optical waves, which the cell lacks, may reach it", "motion": "It's mostly a motion of other atoms, with under a tenth of its kinetic energy on Mg#1.", "shares_of_its_kinetic_energy": {"N#3": 0.47, "N#4": 0.27, "Si#7": 0.06, "Si#8": 0.04, "Si#9": 0.03}, "moves_for_a_longest_of_1": {"N#3": "-0.78 0.39 -0.49", "N#4": "0.60 -0.30 -0.36", "Si#7": "0.15 -0.10 0.19", "Si#8": "-0.11 0.09 0.13", "Si#9": "-0.17 0.05 0.00"}, "changes_of_bonds_with_those_moves": {"Mg#1–N#3": 0.11}, "by_method_cm⁻¹": {"r²SCAN": 1180, "HSE06": 1186, "PBEsol": 1160, "RPBE": 1168, "r²SCAN with harder PAW files at 950 eV": 1185}, "methods'_range_as_%_of_their_mean": 2.2}, {"r²SCAN_wavenumber_cm⁻¹": 817, "degeneracy": 1, "lies": "in the gap between the host's phonon bands, from 735 to 854 cm⁻¹", "motion": "It's mostly a motion of other atoms, with under a tenth of its kinetic energy on Mg#1.", "shares_of_its_kinetic_energy": {"N#4": 0.24, "Si#8": 0.07, "N#5": 0.07, "Si#9": 0.07, "N#3": 0.06, "Mg#1": 0.02, "Si#7": 0.02}, "moves_for_a_longest_of_1": {"Mg#1": "-0.21 -0.04 -0.11", "N#3": "0.28 0.03 -0.40", "N#4": "0.55 0.07 0.83", "N#5": "-0.51 0.12 0.09", "Si#7": "0.02 -0.12 0.18", "Si#8": "0.09 -0.16 -0.34", "Si#9": "-0.28 0.15 -0.18", "Si#10": "0.05 -0.03 -0.06"}, "changes_of_bonds_with_those_moves": {"Mg#1–N#2": -0.18, "Mg#1–N#3": 0.48, "Mg#1–N#4": 1.19, "Mg#1–N#5": -0.13, "Mg#1–Si#6": 0.13}, "isotopes_in_r²SCAN": [{"change": "²⁶Mg in place of ²⁴Mg at Mg#1", "wavenumber_cm⁻¹": 817, "shift_cm⁻¹": -0.8}]}], "light_atoms_in_r²SCAN": [{"atom": "Mg#1", "neighbours_Å": {"N#2": 1.884, "N#3": 1.935, "N#4": 1.935, "N#5": 2.279, "Si#6": 2.458}, "principal_axes": [{"axis": "-0.97 -0.22 -0.06", "force_constant_eV/Å²": 26.2, "own_wavenumber_cm⁻¹": 545, "quartiles_cm⁻¹": [280, 490, 670]}, {"axis": "-0.06 -0.02 1.00", "force_constant_eV/Å²": 20.4, "own_wavenumber_cm⁻¹": 481, "quartiles_cm⁻¹": [250, 390, 630]}, {"axis": "-0.22 0.97 0.01", "force_constant_eV/Å²": 7.42, "own_wavenumber_cm⁻¹": 290, "quartiles_cm⁻¹": [130, 220, 360]}]}], "bonds_by_method_Å": {"mean from Mg#1 to N#2, N#3 and N#4": {"r²SCAN": 1.918, "HSE06": 1.92, "PBEsol": 1.915, "RPBE": 1.915, "r²SCAN with harder PAW files at 950 eV": 1.916}}, "host_crystal": {"primitive_cell_Å": ["0.0000 0.0000 -2.9061", "3.8027 -6.5865 0.0000", "-7.6055 0.0000 0.0000"], "supercell_matrices": {"84 sites": [[2, 1, 0], [2, -1, -1], [-2, 0, -1]]}}, "run_times": ["r²SCAN relaxation, force constants and local modes, in VASP, in the small cell (84 atoms): 9,815 s on 16 vCPUs (Intel Xeon).", "HSE06 relaxation and displacements, in VASP, in the small cell (84 atoms): 1,127 s on 32 vCPUs (Intel Xeon).", "PBEsol relaxation and displacements, in VASP, in the small cell (84 atoms): 675 s on 16 vCPUs (AMD EPYC).", "RPBE relaxation and displacements, in VASP, in the small cell (84 atoms): 1,068 s on 16 vCPUs (AMD EPYC).", "r²SCAN relaxation and displacements, in VASP, in the small cell, with harder PAW files at 950 eV (84 atoms): 8,792 s on 16 vCPUs (AMD EPYC).", "r²SCAN single point at another spin, in VASP, in the small cell (84 atoms): 110 s on 16 vCPUs (AMD EPYC)."]}